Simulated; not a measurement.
{"series": "Defects on a site of Zr in zircon-type ZrSiO4, at the charge -1", "what_changes": "the guest", "about": "These values are gathered from the members' own records, and the series may have further members that aren't given here. A pair of members is compared in the methods that have both. The methods disagree on it if two put it in opposite orders, each by more than any stated margin, and it's otherwise too close to tell if one is within that margin. Signs are counted likewise. A percentage is null where the mean size is within the margin. Agreement between methods doesn't show that they're right.", "quantities": [{"quantity": "the relaxation volume with the Fermi level tied to the valence band's edge, in Å³", "methods_and_checks": ["Plane-wave PAW DFT, from supercells' stresses, with each method on its own lattice. Against measurements, and as a share of their mean size, HSE06 missed the volumes of 12 dopants in Si, Ge, GaAs and diamond by 20% on average, the pressure shifts of 16 levels in Si, Ge, GaAs and InP by 19%, and the traceless dipoles of 6 defects in Si and diamond by 26%, with every clear sign right. Most of those levels' shifts are largely the band's own. No other host was checked, and so no oxide or nitride."], "members": [{"member": "La on a site of Zr", "HSE06": 17.8, "DD-r²SCAN": 17.6, "r²SCAN": 17.7, "HSEsol": 17.1}, {"member": "Y on a site of Zr", "HSE06": 8.6, "DD-r²SCAN": 8.4, "r²SCAN": 8.4, "HSEsol": 8.2}], "agreement": {"margin": 0.7, "all methods": {"on_each_member's_sign": {"agree": 2, "disagree": 0}, "on_each_pair's_order": {"agree": 1, "disagree": 0}}, "DD-r²SCAN against HSE06": {"on_each_member's_sign": {"agree": 2, "disagree": 0}, "on_each_pair's_order": {"agree": 1, "disagree": 0}, "mean_difference": -0.2, "mean_absolute_difference_as_percent_of_the_mean_size": 1.5, "mean_absolute_difference_in_changes_between_members_as_percent_of_their_mean_size": 0.0}, "r²SCAN against HSE06": {"on_each_member's_sign": {"agree": 2, "disagree": 0}, "on_each_pair's_order": {"agree": 1, "disagree": 0}, "mean_difference": -0.15, "mean_absolute_difference_as_percent_of_the_mean_size": 1.1, "mean_absolute_difference_in_changes_between_members_as_percent_of_their_mean_size": 1.1}, "HSEsol against HSE06": {"on_each_member's_sign": {"agree": 2, "disagree": 0}, "on_each_pair's_order": {"agree": 1, "disagree": 0}, "mean_difference": -0.55, "mean_absolute_difference_as_percent_of_the_mean_size": 4.2, "mean_absolute_difference_in_changes_between_members_as_percent_of_their_mean_size": 3.3}}}]}